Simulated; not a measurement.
{"title": "Diffusion of Cl through RuTi, as an interstitial", "series": ["Cl in intermetallic compounds, between the sites", "Light impurities in RuTi, between the sites"], "method": "Plane-wave PAW DFT in VASP 6.6.1, in a neutral periodic cell of the ideal crystal, of fixed size, with no spin–orbit coupling. The supercells have no spin, though PBEsol tested the guest's main structures for a moment. The learned potentials PET-OMat-S 1.0 and PET-MAD-S 1.6 proposed structures and shaped the optimiser's steps, and give none of the values. r²SCAN relaxed them with quicker settings: a coarse 2×2×2 k-mesh, a smearing of 0.2 eV, a cutoff of 400 eV, and softer PAW datasets, some with fewer semicore shells. Those also gave the guest's force constants, by central differences with the host held still. Its final energies are single points at 500 eV, with the recommended or harder datasets, on a 5×5×5 mesh in the coarse mesh's density (Harris's energy), extrapolated from a smearing of 0.1 eV to none. For those each structure was given any symmetry that it had within 0.1 Å, and stretched to those datasets' lattice, which was relaxed at 800 eV. r²SCAN+rVV10, PBEsol and RPBE gave single points at those structures on the coarse mesh, stretched to each one's own lattice (for r²SCAN+rVV10 only to first order, by the pressure), and take r²SCAN's correction for the mesh and its force constants. Each relaxed its own gases and elements.", "search": "Between them the potentials found 7 forms and tried 34 paths. r²SCAN's runs on those that could matter numbered 7 for single points, 1 for relaxations and 1 for searches for saddles. Each new saddle that converged was followed down to its ends. Twenty random cases were searched again, harder and from another seed but with the same potentials. They gave no path that was over 0.02 eV (1%) lower. The guest may push out a host atom that stays near, but the crystal has no other defect. In a real film, grain boundaries are often much faster than the lattice.", "definitions": "A migration barrier is the highest saddle of the lowest path found on which the guest can travel without end in those directions, over its lowest form. Directions are on the conventional cell's three axes. The diffusivity is a lone interstitial's, from harmonic transition-state theory for each hop found, summed over the crystal's network of them. It counts only the guest's own vibrations, and leaves out the host's, tunnelling, recrossing, expansion, melting and changes of phase. The theory fails where a barrier is under a few kT, and an error of 0.1 eV is 0.75 decades at 400 °C. The activation energy and D₀ are those of the tangent to ln D against 1/kT. The permeability is the interstitials' steady flux times a film's thickness, with 1 bar of each named gas on one side and no guest on the other. It assumes a dilute solution, surfaces in equilibrium with the gases, and that no compound of the guest forms, so under a reactive gas it's only a coefficient, to be scaled down to the guest's real activity. A relaxation volume is the defect's swelling of the crystal at a fixed shape: the rise in the cell's pressure times its volume, over the bulk modulus for an even scaling of the perfect crystal. A free crystal's can differ much where the crystal is anisotropic or its atoms shift under pressure, and a small one even in sign. The strain energy is roughly what the even swelling would release, and hasn't been taken off.", "known_errors": "We found no sound measurement for this sort of guest and host, so these values are unchecked. In tests, a still finer mesh moved barriers by up to 0.04 eV (3%) in eight cases, harder datasets at 600 eV by up to 0.01 eV (1%) in six, and a self-consistent density by as much in five. The fine mesh's own correction can be 0.2 eV (about 10%), so the path that the coarse one chose may not be quite the lowest. The cell's size wasn't tested. Relaxation volumes come from the coarse mesh, and were up to 12% off for five interstitials, and probably about 20% for copper's vacancy, though one doubtful test gave 50%. A hop that seemed to lie well under the highest had only one single point, which can miss its top.", "host": {"name": "RuTi", "structure": "CsCl type", "space_group": "Pm-3m (221)", "r²SCAN lattice constants, Å": [3.072, 3.072, 3.072], "r²SCAN bulk modulus, under a uniform stretch with no relaxation, GPa": 229, "supercell": "108 sites, about 13 Å or more from their images", "formation energy, eV per atom": {"r²SCAN": -0.85, "r²SCAN+rVV10": -0.85, "PBEsol": -0.75, "RPBE": -0.74}, "r²SCAN mean Bader charges, e": {"Ru": -1.43, "Ti": 1.43}}, "traps": "In r²SCAN, the Ru vacancy binds this guest by 4.60 eV. In r²SCAN, the Ti vacancy binds this guest by 4.21 eV. With vacancies in equilibrium, r²SCAN has at most about 10^-14 of the guests as interstitials at 400 °C. So a measured diffusivity would be that much lower, unless the guest moves faster with vacancies, which wasn't calculated. Such traps lower the effective diffusivity, but not the steady permeation by interstitials.", "values": {"migration barrier in all three dimensions, eV": {"static": {"r²SCAN": 1.28, "r²SCAN+rVV10": 1.29, "PBEsol": 1.21, "RPBE": 1.13}, "with zero-point energies": {"r²SCAN": 1.26, "r²SCAN+rVV10": 1.27, "PBEsol": 1.19, "RPBE": 1.12}}, "agreement": "r²SCAN, r²SCAN+rVV10, PBEsol and RPBE put the lowest static barrier from 1.13 to 1.29 eV, a spread of 13% of r²SCAN's value.", "diffusivity": {"log₁₀ D, with D in m²/s": {"100 °C": {"r²SCAN": -23.5, "r²SCAN+rVV10": -23.7, "PBEsol": -22.6, "RPBE": -21.6}, "400 °C": {"r²SCAN": -15.9, "r²SCAN+rVV10": -16.0, "PBEsol": -15.4, "RPBE": -14.8}, "800 °C": {"r²SCAN": -12.3, "r²SCAN+rVV10": -12.4, "PBEsol": -12.0, "RPBE": -11.6}}, "activation energy at 400 °C, eV": {"r²SCAN": 1.27, "r²SCAN+rVV10": 1.29, "PBEsol": 1.21, "RPBE": 1.13}, "log₁₀ D₀ at 400 °C, with D₀ in m²/s": {"r²SCAN": -6.3, "r²SCAN+rVV10": -6.3, "PBEsol": -6.3, "RPBE": -6.3}}, "log₁₀ of the permeability, in atoms m⁻¹ s⁻¹": {"under Cl₂": {"100 °C": {"r²SCAN": -68.5, "r²SCAN+rVV10": -67.8, "PBEsol": -63.7, "RPBE": -67.5}, "400 °C": {"r²SCAN": -30.1, "r²SCAN+rVV10": -29.7, "PBEsol": -27.5, "RPBE": -29.6}, "800 °C": {"r²SCAN": -12.3, "r²SCAN+rVV10": -12.0, "PBEsol": -10.6, "RPBE": -11.9}}, "under HCl and H₂": {"100 °C": {"r²SCAN": -81.8, "r²SCAN+rVV10": -81.0, "PBEsol": -76.5, "RPBE": -80.0}, "400 °C": {"r²SCAN": -37.7, "r²SCAN+rVV10": -37.3, "PBEsol": -34.7, "RPBE": -36.7}, "800 °C": {"r²SCAN": -17.2, "r²SCAN+rVV10": -16.9, "PBEsol": -15.3, "RPBE": -16.5}}}}, "the lowest form, in r²SCAN": {"form": "The guest lies 1.53 Å from the nearest site, which is one of Ru.", "guest's nearest atoms' distances, Å": {"Ru": [2.1, 2.1], "Ti": [2.28, 2.28, 2.28, 2.28]}, "guest's Bader charge, e": -0.98, "guest's Bader volume, Å³": 13.2, "quanta of the guest's vibrations, meV": [39, 39, 70], "relaxation volume, Å³": 21.6, "strain energy of the fixed cell, eV": 0.21, "atoms around the guest (x y z from it, Å)": "Ru 0.00 0.00 2.10; Ru 0.00 0.00 -2.10; Ti -1.61 -1.61 0.00; Ti 1.61 1.61 0.00; Ti -1.61 1.61 0.00; Ti 1.61 -1.61 0.00; Ru -3.09 0.00 -1.58; Ru 0.00 -3.09 -1.58; Ru -3.09 0.00 1.58; Ru 0.00 -3.09 1.58; Ru 0.00 3.09 -1.58; Ru 3.09 0.00 -1.58; Ru 0.00 3.09 1.58; Ru 3.09 0.00 1.58"}, "the highest saddle for travel in all three dimensions, in r²SCAN": {"on a hop in which": "the guest moves 2.17 Å", "form": "The guest lies 1.51 Å from the nearest site, which is one of Ru.", "guest's nearest atoms' distances, Å": {"Ru": [2.11, 2.38, 2.38], "Ti": [2.13, 2.13]}, "guest's Bader charge, e": -0.84, "guest's Bader volume, Å³": 13.3, "quanta of the guest's vibrations across the path, meV": [57, 60], "relaxation volume, Å³": 22.7, "strain energy of the fixed cell, eV": 0.24, "atoms around the guest (x y z from it, Å)": "Ru 0.00 1.49 1.49; Ti -1.95 -0.61 -0.61; Ti 1.95 -0.61 -0.61; Ru 0.00 -2.15 1.01; Ru 0.00 1.01 -2.15; Ru 0.00 -2.07 -2.07; Ti 1.53 -0.45 2.61; Ti -1.53 -0.45 2.61; Ti 1.53 2.61 -0.45; Ti -1.53 2.61 -0.45; Ru -3.09 1.09 1.09; Ru 3.09 1.09 1.09"}, "path": {"about": "These hops can be repeated without end, with any steps between forms that differ by under 0.35 Å, which are taken to have no barrier and aren't listed. Energies here are r²SCAN's with the quicker settings, which can be 0.1 eV or more off, over form A, which is the lowest. A form with no energy wasn't fully relaxed in DFT, and its shape may be a learned potential's.", "forms": {"A": {"energy, eV": 0.0, "form": "The guest lies 1.53 Å from the nearest site, which is one of Ru.", "guest's nearest atoms' distances, Å": {"Ru": [2.1, 2.1], "Ti": [2.28, 2.28, 2.28, 2.28]}}}, "hops": [{"from": "A", "to": "A", "in which": "the guest moves 2.17 Å", "top, eV": 1.2}]}, "run_times": ["a perfect crystal, relaxed in r²SCAN in VASP, 4 runs (2 atoms): 64 to 251 s each on 32 vCPUs (AMD EPYC).", "a perfect crystal, relaxed in PBEsol in VASP, 3 runs (2 atoms): 33 to 151 s each on 32 vCPUs (AMD EPYC, Intel Xeon).", "a perfect crystal, relaxed in RPBE in VASP, 3 runs (2 atoms): 52 to 138 s each on 32 vCPUs (AMD EPYC).", "a perfect crystal, relaxed in r²SCAN+rVV10 in VASP, 3 runs (2 atoms): 94 to 262 s each on 32 vCPUs (AMD EPYC, Intel Xeon).", "a reference gas, relaxed in r²SCAN in VASP, with its vibrations, 3 runs (2 atoms): 197 to 272 s each on 16 vCPUs (AMD EPYC).", "a reference gas, relaxed in PBEsol in VASP, with its vibrations, 3 runs (2 atoms): 118 to 195 s each on 16 vCPUs (AMD EPYC).", "a reference gas, relaxed in RPBE in VASP, with its vibrations, 3 runs (2 atoms): 90 to 118 s each on 16 vCPUs (AMD EPYC).", "a reference gas, relaxed in r²SCAN+rVV10 in VASP, with its vibrations, 3 runs (2 atoms): 550 to 918 s each on 16 vCPUs (AMD EPYC).", "single points in r²SCAN and r²SCAN+rVV10 in VASP, with Bader charges by critic2, and r²SCAN's levels on the fine mesh, 3 runs (108 to 109 atoms): 6,029 to 7,124 s each on 32 vCPUs (AMD EPYC).", "a PBEsol single point in VASP, on the coarse mesh, 3 runs (108 to 109 atoms): 1,039 to 1,558 s each on 16 vCPUs (AMD EPYC, Intel Xeon).", "a RPBE single point in VASP, on the coarse mesh, 3 runs (108 to 109 atoms): 997 to 1,973 s each on 16 vCPUs (AMD EPYC, Intel Xeon).", "a search for forms and paths with the learned potential PET-OMat-S 1.0, which only proposes structures (109 atoms): 292 s on 8 vCPUs (AMD EPYC).", "a search for forms and paths with the learned potential PET-MAD-S 1.6, which only proposes structures (109 atoms): 322 s on 8 vCPUs (Intel Xeon).", "the choice of the next runs, with any further paths from the learned potential PET-OMat-S 1.0, 4 runs: 2 to 4 s each on 4 vCPUs (AMD EPYC, Intel Xeon).", "a r²SCAN single point in VASP, to screen a proposed structure, 7 runs (109 atoms): 920 to 1,425 s each on 16 vCPUs (AMD EPYC, Intel Xeon).", "a r²SCAN relaxation in VASP, with the guest's force constants (109 atoms): 3,113 s on 32 vCPUs (Intel Xeon).", "a r²SCAN search for a saddle in VASP, with the guest's force constants and a descent to its ends (109 atoms): 6,199 s on 32 vCPUs (AMD EPYC).", "PBEsol single points in VASP, with and without spin, 2 runs (109 atoms): 2,034 to 3,457 s each on 16 vCPUs (Intel Xeon)."]}